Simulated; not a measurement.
{"formula": "BaSrCu3CmO7", "space_group": "Pmm2", "property": "orbital make-up of the electronic states", "method": {"name": "r²SCAN+U (U = 3 eV on Cu), with Löwdin's projections of the states", "program": "our DFT code", "known_error": "In our tests on eleven compounds of Cr to Ni, VASP's U, which acts on other orbitals than our DFT code's, gave the d states 1 to 9 points more of the valence edge, in one made the lowest empty state another band's, and moved the d states' centre up by up to 0.4 eV and the anion's p down by up to 0.6 in the five where those were compared, while another choice of orbitals often changes a share by 10 to 60% of itself."}, "notes": ["Our DFT code projects the states on free atoms' orbitals, made orthogonal by Löwdin's method, and our own script averages over energy, so counts and shares are approximate.", "A shell's centre is the mean energy of the middle 80% of its filled states, over all its element's atoms, and its marks are the means around their 10% and 90% points. Its count includes its share of the bonds, so a formally empty shell has one too.", "What a shell has below the lowest energy that is counted, as in the 2s bands of N, O and F, is left out, so its count can be short.", "Energies are from the Fermi level, and states are counted down to −12 eV, or −17 for Ba 5p. A shell may have gaps between its marks, so its centre is a mean and needn't be a level. Weight in a distant band can pull a mark far out, and the centre too.", "The U lowers the filled states of the shell that it acts on and raises the empty ones, so these figures depend on its size.", "In reality the 5f states of Cm are much changed by spin–orbit coupling and by correlation, which are left out, so their figures are only a rough guide.", "Densities of states are of both spins, and are converged to about 5%, except beside narrow peaks and in dips. Those at the Fermi level are averaged over about 0.1 eV, so beside a steep edge they take in its tail.", "The rest of the states lies in shells that aren't named, such as most elements' outer s, or in no orbital, as between the atoms. Most metals' empty p shells aren't projected on, so their neighbours' counts and shares take in part of that weight.", "The empty d shells of Ba and Sr are projected on for the shares, and not for the counts.", "The d shells of Ba, Sr and Cm are wide enough to take in part of the neighbours' states, so their weight in the filled states and at the Fermi level can be too high.", "These states are calculated without spin–orbit coupling, which would split Ba 5p.", "The remaining notes are on the crystal's structure and ground state.", "Nearly all the compounds of Cm from which the hull is built are copies of like elements' compounds, so a missing competing phase is likelier than usual.", "r²SCAN+U can choose the wrong magnetic order, or give one to a crystal that really has none."], "caution": "The crystal's structure or ground state is in some doubt; see the notes after the results.", "values": {"filled_shells": {"Ba 5p": {"electrons_per_atom": 5.9, "centre_eV": -11.04, "lower_mark_eV": -11.4, "upper_mark_eV": -9.7}, "Cu 3d": {"electrons_per_atom": 9.2, "centre_eV": -4.04, "lower_mark_eV": -5.7, "upper_mark_eV": -1.7}, "Cm 6d": {"electrons_per_atom": 1.3, "centre_eV": -3.86, "lower_mark_eV": -6.1, "upper_mark_eV": -1.8}, "Cm 5f": {"electrons_per_atom": 7.0, "centre_eV": -1.6, "lower_mark_eV": -2.8, "upper_mark_eV": -0.7}, "O 2p": {"electrons_per_atom": 5.1, "centre_eV": -2.73, "lower_mark_eV": -5.6, "upper_mark_eV": -0.7}}, "states_at_the_fermi_level_per_eV_per_atom": 0.2, "mean_states_per_eV_per_atom_in_ranges_from_the_fermi_level": {"−1.5 to 0 eV": 0.89, "−0.3 to 0 eV": 0.25, "0 to 0.3 eV": 0.13, "0 to 1.5 eV": 0.1}, "shares_at_the_fermi_level_percent": {"O 2p": 48, "Cm 5f": 33, "Cu 3d": 13, "Ba 5d": 1, "Sr 4d": 1, "the rest": 4}, "states_at_the_fermi_level_per_eV_per_atom_of_its_element": {"Ba 5d": 0.02, "Sr 4d": 0.019, "Cu 3d": 0.11, "Cm 6d": 0.009, "Cm 5f": 0.86, "O 2p": 0.18}}, "structure": {"cell": {"a": 3.795, "b": 3.903, "c": 11.594}, "sites": [["Ba", "1a", 0, 0, 0], ["Sr", "1a", 0, 0, 0.3567], ["Cu", "1d", 0.5, 0.5, 0.1811], ["Cu", "1d", 0.5, 0.5, 0.522], ["Cu", "1d", 0.5, 0.5, 0.8265], ["Cm", "1a", 0, 0, 0.6736], ["O", "1b", 0, 0.5, 0.5479], ["O", "1b", 0, 0.5, 0.7994], ["O", "1c", 0.5, 0, 0.188], ["O", "1c", 0.5, 0, 0.5447], ["O", "1c", 0.5, 0, 0.8008], ["O", "1d", 0.5, 0.5, 0.0211], ["O", "1d", 0.5, 0.5, 0.3395]], "relaxed_in": "r²SCAN+U (U = 3 eV on Cu)", "starting_structure": "a guess, made by putting other elements into another crystal's structure, with its cell estimated from like compounds, by learned potentials and a fit to DFT's volumes"}, "ground_state": {"method": "r²SCAN+U", "program": "our DFT code", "energy_above_hull_meV_per_atom": 37, "magnetic_order": "antiferromagnetic"}, "notes_on_the_results": {"notes": ["Within 1.5 eV of the Fermi level the density of states, per eV and atom and averaged over about 0.1 eV, is highest (1.40) at −1.45 eV. It stays above half of that from −2.73 to −0.63 eV, which reaches beyond those 1.5 eV. Within 1.5 eV of the Fermi level it is lowest (0.045) at +0.50 eV.", "The remaining notes are on the crystal's structure and ground state.", "Two compounds that might be among its lowest competing phases, Ba₈Sr₂Cu₁₅Cm₅O₃₅ (structure by analogy, space group Pmm2, with 65 atoms in its primitive cell) and Ba₅Sr₂Cu₅Cm₈O₂₅ (structure by analogy, space group Pbam, with 90 atoms in its primitive cell), went uncalculated, so the energy above the hull may be too low.", "The electrons with a U may settle in several states, and this is the lowest that a search found in this cell.", "The crystal comes out as a metal with its U, which suits insulators: a U favours moments, and an order of charges or orbitals that would open a gap can be missed."]}, "run_times": {"this_property": ["Our DFT code, r²SCAN+U single point with density of states, 2 runs (26 atoms, 147 k-points, 864-point k-mesh for the density of states, spin-polarised): 6.3 to 11 min each on 16 vCPUs (Intel Xeon).", "Of these, the runs added for the analysis of the shells (methods run: r²SCAN+U) used 1.7 vCPU-hours.", "Of these, the runs added for the analysis of the Fermi level (methods run: r²SCAN+U) used 2.9 vCPU-hours.", "A calculation may also rest on runs that weren't added for it."]}}